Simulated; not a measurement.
{"formula": "Sr2Au6Sn3", "space_group": "P-62m", "property": "orbital make-up of the electronic states", "method": {"name": "r²SCAN, with Löwdin's projections of the states", "program": "our DFT code", "known_error": "In our tests on 61 crystals, our DFT code and VASP agreed within 0.05 eV on a centre and 1 point on a share nine times in ten, but another choice of orbitals often changes a share by 10 to 60% of itself, and typically moves a centre by 0.1 eV, or by 0.3 for an early metal's d and 0.7 for a metal's p."}, "notes": ["Our DFT code projects the states on free atoms' orbitals, made orthogonal by Löwdin's method, and our own script averages over energy, so counts and shares are approximate.", "A shell's centre is the mean energy of the middle 80% of its filled states, over all its element's atoms, and its marks are the means around their 10% and 90% points. Its count includes its share of the bonds, so a formally empty shell has one too.", "Energies are from the Fermi level, and states are counted down to −12 eV, or −17 for Sn 5s and Sn 5p. A shell may have gaps between its marks, so its centre is a mean and needn't be a level. Weight in a distant band can pull a mark far out, and the centre too.", "Densities of states are of both spins, and are converged to about 5%, except beside narrow peaks and in dips. Those at the Fermi level are averaged over about 0.1 eV, so beside a steep edge they take in its tail.", "The rest of the states lies in shells that aren't named, such as most elements' outer s, or in no orbital, as between the atoms. Most metals' empty p shells aren't projected on, so their neighbours' counts and shares take in part of that weight.", "The empty d shell of Sr is projected on for the shares, and not for the counts.", "The d shell of Sr is wide enough to take in part of the neighbours' states, so its weight at the Fermi level can be too high.", "These states are calculated without spin–orbit coupling, which would split Au 5d and Sn 5p."], "values": {"filled_shells": {"Au 5d": {"electrons_per_atom": 9.7, "centre_eV": -4.65, "lower_mark_eV": -5.8, "upper_mark_eV": -3.3}, "Sn 5s": {"electrons_per_atom": 1.6, "centre_eV": -7.78, "lower_mark_eV": -9.5, "upper_mark_eV": -2.1}, "Sn 5p": {"electrons_per_atom": 3.3, "centre_eV": -3.18, "lower_mark_eV": -6.0, "upper_mark_eV": -0.5}}, "states_at_the_fermi_level_per_eV_per_atom": 0.41, "mean_states_per_eV_per_atom_in_ranges_from_the_fermi_level": {"−1.5 to 0 eV": 0.36, "−0.3 to 0 eV": 0.31, "0 to 0.3 eV": 0.47, "0 to 1.5 eV": 0.36}, "shares_at_the_fermi_level_percent": {"Sn 5p": 39, "Sr 4d": 18, "Au 5d": 13, "Sn 5s": 3, "the rest": 27}, "states_at_the_fermi_level_per_eV_per_atom_of_its_element": {"Sr 4d": 0.4, "Au 5d": 0.098, "Sn 5s": 0.05, "Sn 5p": 0.58}}, "structure": {"cell": {"a": 8.143, "c": 4.746}, "sites": [["Sr", "2c", "1/3", "2/3", 0], ["Au", "3f", 0.1984, 0, 0], ["Au", "3g", 0.6807, 0, 0.5], ["Sn", "3g", 0.3522, 0, 0.5]], "relaxed_in": "r²SCAN", "starting_structure": "a guess, made by putting other elements into a known structure and scaling its cell"}, "ground_state": {"method": "r²SCAN", "program": "our DFT code", "energy_above_hull_meV_per_atom": 58, "magnetic_order": "none"}, "notes_on_the_results": {"notes": ["Within 1.5 eV of the Fermi level the density of states, per eV and atom and averaged over about 0.1 eV, is highest (0.57) at −0.65 eV. Within 1.5 eV of the Fermi level it is lowest (0.24) at −0.30 eV."]}, "run_times": {"this_property": ["Our DFT code, r²SCAN single point with density of states, 2 runs (11 atoms, 200 k-points, 1,400-point k-mesh for the density of states): 67 s each on 16 vCPUs (Intel Xeon).", "Of these, the runs added for the analysis of the shells (methods run: r²SCAN) used 18 vCPU-minutes.", "Of these, the runs added for the analysis of the Fermi level (methods run: r²SCAN) used 18 vCPU-minutes.", "A calculation may also rest on runs that weren't added for it."]}}